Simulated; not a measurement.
{"formula": "Rb4LiAg3F12", "space_group": "Im-3m", "property": "band gap", "method": {"name": "HSE06, without phonons or spin–orbit coupling", "program": "dft", "known_error": "We have no test on such magnets, and in our tests on 44 magnetic insulators of 3d metals HSE06 missed the measured gap by 0.7 eV on average."}, "notes": ["The remaining notes are on the crystal's structure and ground state.", "r²SCAN can choose the wrong magnetic order, or give one to a crystal that really has none."], "caution": "The crystal's structure or ground state is in some doubt; see the notes after the results.", "structure": {"cell": {"a": 8.584}, "sites": [["Rb", "8c", 0.25, 0.25, 0.25], ["Li", "2a", 0, 0, 0], ["Ag", "6b", 0, 0.5, 0.5], ["F", "12d", 0.25, 0, 0.5], ["F", "12e", 0.254, 0, 0]], "relaxed_in": "r²SCAN", "starting_structure": "a guess, made by putting other elements into another crystal's structure, and relaxing or resizing it with learned potentials"}, "values": {"band_gap_eV": 1.08, "gap_type": null, "least_direct_gap_eV": null, "sizes_of_the_largest_moments_within_atomic_spheres_μB": {"Ag": 0.89, "F": 0.15}}, "ground_state": {"method": "r²SCAN", "program": "dft", "energy_above_hull_meV_per_atom": 1, "band_gap_eV": 0.21, "magnetic_order": "antiferromagnetic"}, "notes_on_the_results": {"notes": ["Whether the gap is direct is left open, since the calculated cell, of 40 atoms, is nearly 8 copies of a smaller one, whose bands it folds together.", "The remaining notes are on the crystal's structure and ground state.", "In its magnetic order, a distortion strains the crystal by up to 2.7% and shifts atoms by up to 0.07 Å, which is averaged out in the structure that is given."]}, "run_times": {"this_property": ["HSE06 single point with band energies, 6 runs (40 atoms, 3×3×3 k-mesh, spin-polarised): from 77 s (bands at 7 k-points) to 3.0 min (bands at 9 k-points) on 32 vCPUs (Intel Xeon), summing to 11 min."]}}